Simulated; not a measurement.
{"series": "Local modes of an interstitial H paired with another defect, in zinc-blende GaSb", "what_changes": "the partner, with the pair's charge", "about": "These values are gathered from the members' own records, and the series may have further members that aren't given here. A pair of members is compared in the methods that have both. The methods disagree on it if two put it in opposite orders, each by more than any stated margin, and it's otherwise too close to tell if one is within that margin. Signs are counted likewise. A percentage is null where the mean size is within the margin. Agreement between methods doesn't show that they're right.", "quantities": [{"quantity": "the harmonic wavenumber of the highest local vibrational mode of the defect's light atoms and their neighbours, in cm⁻¹", "methods_and_checks": ["Plane-wave PAW DFT in VASP, by finite displacements, in cells of 64 to 224 sites. Each method relaxes the defect itself, on one fixed lattice. A mode counts as local only outside the host's phonon bands, so a defect with none may still vibrate faster than one whose mode lies in a gap between them. Another method's value is for the mode that is highest in r²SCAN, though it may not be that method's own highest. It's r²SCAN's value times their ratio, which may be from a smaller cell or fewer k-points. A small v is a vacancy. For modes of H, r²SCAN passed a check against 43 measured lines, mostly stretches, in Si, Ge, III–V and II–VI compounds and oxides. Taking the anharmonic fundamental where one is given, it was 3.3% off on average and 12% at worst, and its changes between defects in one host were 15% off, with the right sign in all 61 that were over 3%. Ten of those stretches have only a harmonic value, which was 5% too high on average. With the same anharmonic shifts, HSE06 was about 4% off (mostly too high), PBEsol 6% (mostly too low) and RPBE 3%."], "members": [{"member": "v_Ga–H_i(-2)", "note": "In r²SCAN it lies 724% above the host's phonon bands. The light atom with the largest share is H (99%), which is nearest to Sb at 1.71 Å.", "r²SCAN": 1913.0, "HSE06": 1938.0, "PBEsol": 1754.0, "RPBE": 1796.0}, {"member": "v_Sb–H_i(+2)", "note": "In r²SCAN it lies 650% above the host's phonon bands. The light atom with the largest share is H (99%), which is nearest to Ga at 1.59 Å.", "r²SCAN": 1740.0, "HSE06": 1741.0, "PBEsol": 1692.0, "RPBE": 1646.0}, {"member": "v_Sb–H_i(0)", "note": "In r²SCAN it lies 685% above the host's phonon bands. The light atom with the largest share is H (99%), which is nearest to Ga at 1.57 Å.", "r²SCAN": 1823.0, "HSE06": 1821.0, "PBEsol": 1697.0, "RPBE": 1724.0}, {"member": "H_i–H_i(0)", "note": "In r²SCAN it lies 1682% above the host's phonon bands. The light atom with the largest share is H (50%), which is nearest to H at 0.75 Å.", "r²SCAN": 4136.0, "HSE06": 4120.0, "PBEsol": 3803.0, "RPBE": 4031.0}, {"member": "Be_Ga–H_i(0)", "note": "In r²SCAN it lies 686% above the host's phonon bands. The light atom with the largest share is H (99%), which is nearest to Be at 1.59 Å and Sb at 1.76 Å.", "r²SCAN": 1825.0, "HSE06": 1871.0}, {"member": "Si_Sb–H_i(0)", "note": "In r²SCAN it lies 716% above the host's phonon bands. The light atom with the largest share is H (98%), which is nearest to Si at 1.56 Å and Ga at 1.77 Å.", "r²SCAN": 1893.0, "HSE06": 1898.0, "PBEsol": 1821.0, "RPBE": 1888.0}, {"member": "Zn_Ga–H_i(0)", "note": "In r²SCAN it lies 724% above the host's phonon bands. The light atom with the largest share is H (100%), which is nearest to Sb at 1.73 Å and Zn at 1.79 Å.", "r²SCAN": 1912.0, "HSE06": 1958.0, "PBEsol": 1794.0, "RPBE": 1808.0}, {"member": "Ga_Sb–H_i(-1)", "note": "In r²SCAN it lies 750% above the host's phonon bands. The light atom with the largest share is H (99%), which is nearest to Ga at 1.62 Å and Ga at 1.70 Å.", "r²SCAN": 1973.0, "HSE06": 1950.0, "PBEsol": 1843.0, "RPBE": 1818.0}]}]}